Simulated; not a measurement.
{"series": "The slip by 1/2[1 -1 0] on (1 1 1), in the shuffle set in zinc-blende ZnS, by free carriers", "what_changes": "the free carriers", "about": "These values are gathered from the members' own records, and the series may have further members that aren't given here. A pair of members is compared in the methods that have both. The methods disagree on it if two put it in opposite orders, each by more than any stated margin, and it's otherwise too close to tell if one is within that margin. Signs are counted likewise. A percentage is null where the mean size is within the margin. Agreement between methods doesn't show that they're right.", "quantities": [{"quantity": "the highest energy on the straight path, in mJ/m²", "methods_and_checks": [{"for": ["10×10²⁰ free electrons per cm³", "2×10²⁰ free electrons per cm³", "2×10²⁰ free holes per cm³", "10×10²⁰ free holes per cm³"], "about": "r²SCAN relaxed a member in the DFT code, with plane waves and PAW, and any other functional is a single point on that structure, scaled to its own volume but for HSE06 and TASK. The carriers have a uniform background of opposite charge in place of dopants, in the neutral crystal's lattice. The smearing weakens their binding, and a deep level can draw only on the carriers of this short cell. The energy of slip hasn't been checked against measurements. The effect of strain or of carriers hasn't been checked against measurements."}, {"for": ["none"], "about": "r²SCAN relaxed a member in the DFT code, with plane waves and PAW, and any other functional is a single point on that structure, scaled to its own volume but for HSE06 and TASK. The energy of slip hasn't been checked against measurements."}], "members": [{"member": "10×10²⁰ free electrons per cm³", "r2SCAN": 820.0, "HSE06": 805.0, "PBEsol": 786.0, "LDA": 816.0}, {"member": "2×10²⁰ free electrons per cm³", "r2SCAN": 963.0, "HSE06": 939.0, "PBEsol": 917.0, "LDA": 971.0}, {"member": "none", "r2SCAN": 986.0, "HSE06": 957.0, "PBEsol": 937.0, "LDA": 995.0}, {"member": "2×10²⁰ free holes per cm³", "r2SCAN": 977.0, "HSE06": 947.0, "PBEsol": 933.0, "LDA": 992.0}, {"member": "10×10²⁰ free holes per cm³", "r2SCAN": 945.0, "HSE06": 912.0, "PBEsol": 910.0, "LDA": 972.0}], "agreement": {"margin": 5.0, "all methods": {"on_each_member's_sign": {"agree": 5, "disagree": 0}, "on_each_pair's_order": {"agree": 8, "disagree": 0, "too_close_to_tell": 2}}, "HSE06 against r2SCAN": {"on_each_member's_sign": {"agree": 5, "disagree": 0}, "on_each_pair's_order": {"agree": 10, "disagree": 0}, "mean_difference": -26.2, "mean_absolute_difference_as_percent_of_the_mean_size": 2.8, "mean_absolute_difference_in_changes_between_members_as_percent_of_their_mean_size": 11.5}, "PBEsol against r2SCAN": {"on_each_member's_sign": {"agree": 5, "disagree": 0}, "on_each_pair's_order": {"agree": 9, "disagree": 0, "too_close_to_tell": 1}, "mean_difference": -41.6, "mean_absolute_difference_as_percent_of_the_mean_size": 4.4, "mean_absolute_difference_in_changes_between_members_as_percent_of_their_mean_size": 11.3}, "LDA against r2SCAN": {"on_each_member's_sign": {"agree": 5, "disagree": 0}, "on_each_pair's_order": {"agree": 8, "disagree": 0, "too_close_to_tell": 2}, "mean_difference": 11.0, "mean_absolute_difference_as_percent_of_the_mean_size": 1.3, "mean_absolute_difference_in_changes_between_members_as_percent_of_their_mean_size": 19.0}}}, {"quantity": "the highest energy on the path that relaxes sideways, in mJ/m²", "methods_and_checks": [{"for": ["10×10²⁰ free electrons per cm³", "2×10²⁰ free electrons per cm³", "2×10²⁰ free holes per cm³", "10×10²⁰ free holes per cm³"], "about": "r²SCAN relaxed a member in the DFT code, with plane waves and PAW, and any other functional is a single point on that structure, scaled to its own volume but for HSE06 and TASK. The carriers have a uniform background of opposite charge in place of dopants, in the neutral crystal's lattice. The smearing weakens their binding, and a deep level can draw only on the carriers of this short cell. The energy of slip hasn't been checked against measurements. The effect of strain or of carriers hasn't been checked against measurements."}, {"for": ["none"], "about": "r²SCAN relaxed a member in the DFT code, with plane waves and PAW, and any other functional is a single point on that structure, scaled to its own volume but for HSE06 and TASK. The energy of slip hasn't been checked against measurements."}], "members": [{"member": "10×10²⁰ free electrons per cm³", "r2SCAN": 671.0, "HSE06": 679.0, "PBEsol": 638.0, "LDA": 655.0}, {"member": "2×10²⁰ free electrons per cm³", "r2SCAN": 833.0, "HSE06": 824.0, "PBEsol": 798.0, "LDA": 841.0}, {"member": "none", "r2SCAN": 854.0, "HSE06": 839.0, "PBEsol": 817.0, "LDA": 867.0}, {"member": "2×10²⁰ free holes per cm³", "r2SCAN": 849.0, "HSE06": 834.0, "PBEsol": 816.0, "LDA": 868.0}, {"member": "10×10²⁰ free holes per cm³", "r2SCAN": 834.0, "HSE06": 814.0, "PBEsol": 809.0, "LDA": 863.0}], "agreement": {"margin": 5.0, "all methods": {"on_each_member's_sign": {"agree": 5, "disagree": 0}, "on_each_pair's_order": {"agree": 6, "disagree": 1, "too_close_to_tell": 3}}, "HSE06 against r2SCAN": {"on_each_member's_sign": {"agree": 5, "disagree": 0}, "on_each_pair's_order": {"agree": 8, "disagree": 0, "too_close_to_tell": 2}, "mean_difference": -10.2, "mean_absolute_difference_as_percent_of_the_mean_size": 1.7, "mean_absolute_difference_in_changes_between_members_as_percent_of_their_mean_size": 16.2}, "PBEsol against r2SCAN": {"on_each_member's_sign": {"agree": 5, "disagree": 0}, "on_each_pair's_order": {"agree": 8, "disagree": 0, "too_close_to_tell": 2}, "mean_difference": -32.6, "mean_absolute_difference_as_percent_of_the_mean_size": 4.0, "mean_absolute_difference_in_changes_between_members_as_percent_of_their_mean_size": 6.8}, "LDA against r2SCAN": {"on_each_member's_sign": {"agree": 5, "disagree": 0}, "on_each_pair's_order": {"agree": 6, "disagree": 0, "too_close_to_tell": 4}, "mean_difference": 10.6, "mean_absolute_difference_as_percent_of_the_mean_size": 2.1, "mean_absolute_difference_in_changes_between_members_as_percent_of_their_mean_size": 26.4}}}]}